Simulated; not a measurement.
{"formula": "La2S6O21", "space_group": "P-1", "property": "orbital make-up of the electronic states", "method": {"name": "r²SCAN, with Löwdin's projections of the states", "program": "our DFT code", "known_error": "In our tests on 61 crystals, our DFT code and VASP agreed within 0.05 eV on a centre and 1 point on a share nine times in ten, but another choice of orbitals often changes a share by 10 to 60% of itself, and typically moves a centre by 0.1 eV, or by 0.3 for an early metal's d and 0.7 for a metal's p."}, "notes": ["Our DFT code projects the states on free atoms' orbitals, made orthogonal by Löwdin's method, and our own script averages over energy, so counts and shares are approximate.", "A shell's centre is the mean energy of the middle 80% of its filled states, over all its element's atoms, and its marks are the means around their 10% and 90% points. Its count includes its share of the bonds, so a formally empty shell has one too.", "Energies are from the valence-band top, and states are counted down to −12 eV. A shell may have gaps between its marks, so its centre is a mean and needn't be a level. Weight in a distant band can pull a mark far out, and the centre too.", "The shares of the highest filled and the lowest empty state are means over any states that are degenerate with them. Those within 0.3 eV can differ, since a flatter band nearby can outweigh that state.", "The rest of the states lies in shells that aren't named, such as most elements' outer s, or in no orbital, as between the atoms. Most metals' empty p shells aren't projected on, so their neighbours' counts and shares take in part of that weight.", "The d shell of La is wide enough to take in part of the neighbours' states, so its weight in the filled states can be too high.", "The f shell of La is empty in the free atom, so its count is mixed in from other states, and its weight in the filled states depends much on the projection.", "r²SCAN puts the empty f levels of La too low, so their share of the lowest empty states can be too high.", "The remaining notes are on the crystal's structure and ground state.", "The gap in r²SCAN is typically 20 to 30% too narrow, by our tests."], "caution": "Some of these results are doubtful; see the notes after them.", "structure": {"cell": {"a": 6.745, "b": 10.611, "c": 11.671, "alpha": 91.4, "beta": 97.29, "gamma": 95.63}, "sites": [["La", "2i", 0.1085, 0.0968, 0.2622], ["La", "2i", 0.3224, 0.4115, 0.7239], ["S", "2i", 0.0929, 0.8157, 0.4531], ["S", "2i", 0.146, 0.4452, 0.2331], ["S", "2i", 0.1829, 0.1643, 0.9381], ["S", "2i", 0.1947, 0.6725, 0.9121], ["S", "2i", 0.4215, 0.076, 0.7772], ["S", "2i", 0.4591, 0.7016, 0.542], ["O", "2i", -0.0102, 0.917, 0.1171], ["O", "2i", -0.0068, 0.4997, 0.6998], ["O", "2i", 0.0324, 0.4164, 0.1061], ["O", "2i", 0.0452, 0.81, 0.5701], ["O", "2i", 0.0614, 0.2466, 0.6326], ["O", "2i", 0.1682, 0.9407, 0.4203], ["O", "2i", 0.166, 0.7772, 0.8354], ["O", "2i", 0.2051, 0.1683, 0.0623], ["O", "2i", 0.2077, 0.2883, 0.8886], ["O", "2i", 0.2054, 0.3259, 0.2773], ["O", "2i", 0.2212, 0.7029, 0.0324], ["O", "2i", 0.2389, 0.0105, 0.716], ["O", "2i", 0.2729, 0.7275, 0.4435], ["O", "2i", 0.3173, 0.5326, 0.2162], ["O", "2i", 0.3284, 0.5854, 0.8731], ["O", "2i", 0.3793, 0.0942, 0.9116], ["O", "2i", 0.3679, 0.6214, 0.6235], ["O", "2i", 0.4219, 0.3653, 0.5301], ["O", "2i", 0.4097, -0.0022, 0.2095], ["O", "2i", 0.4481, 0.1765, 0.4115], ["O", "2i", 0.469, 0.2024, 0.7377]], "relaxed_in": "r²SCAN", "starting_structure": "a guess, made by putting other elements into another crystal's structure, and relaxing or resizing it with learned potentials"}, "values": {"filled_shells": {"La 5d": {"electrons_per_atom": 1.0, "centre_eV": -4.68, "lower_mark_eV": -7.9, "upper_mark_eV": -1.2}, "La 4f": {"electrons_per_atom": 0.2, "centre_eV": -2.96, "lower_mark_eV": -6.9, "upper_mark_eV": -0.6}, "S 3p": {"electrons_per_atom": 1.3, "centre_eV": -6.37, "lower_mark_eV": -10.6, "upper_mark_eV": -3.4}, "O 2p": {"electrons_per_atom": 4.8, "centre_eV": -2.93, "lower_mark_eV": -6.9, "upper_mark_eV": -0.6}}, "shares_within_0.3_eV_of_the_valence_band_top_percent": {"O 2p": 98, "the rest": 1}, "shares_within_0.3_eV_of_the_conduction_band_bottom_percent": {"La 4f": 97, "La 5d": 1, "O 2p": 1, "the rest": 1}, "shares_of_the_highest_filled_state_percent": {"O 2p": 98, "La 5d": 1, "the rest": 1}, "shares_of_the_lowest_empty_state_percent": {"La 4f": 98, "S 3p": 1, "the rest": 1}}, "ground_state": {"method": "r²SCAN", "program": "our DFT code", "energy_above_hull_meV_per_atom": 0, "magnetic_order": "none"}, "notes_on_the_results": {"notes": ["What a shell has below the lowest energy that is counted, as in the 2s bands of N, O and F, is left out, so its count can be short. That limit may run through a band here, so the marks and centres of S 3p may depend on it."]}, "run_times": {"this_property": ["Our DFT code, r²SCAN single point with density of states (58 atoms, 36 k-points, 270-point k-mesh for the density of states): 5.5 min on 16 vCPUs (AMD EPYC)."]}}